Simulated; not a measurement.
{"series": "The size of an interstitial Ge in crystals with a gap, at the charge +2", "what_changes": "the host", "about": "These values are gathered from the members' own records, and the series may have further members that aren't given here. A pair of members is compared in the methods that have both. The methods disagree on it if two put it in opposite orders, each by more than any stated margin, and it's otherwise too close to tell if one is within that margin. Signs are counted likewise. A percentage is null where the mean size is within the margin. Agreement between methods doesn't show that they're right.", "quantities": [{"quantity": "the relaxation volume with the Fermi level tied to the conduction band's edge, in Å³", "methods_and_checks": ["Plane-wave PAW DFT, from supercells' stresses, with each method on its own lattice. Against measurements, and as a share of their mean size, HSE06 missed the volumes of 12 dopants in Si, Ge, GaAs and diamond by 20% on average, the pressure shifts of 16 levels in Si, Ge, GaAs and InP by 19%, and the traceless dipoles of 6 defects in Si and diamond by 26%, with every clear sign right. Most of those levels' shifts are largely the band's own. No other host was checked, and so no oxide or nitride."], "members": [{"member": "SiGe ordered as zinc blende", "HSE06": 14.5, "DD-r²SCAN": 14.5, "r²SCAN": 14.6}, {"member": "germanium", "note": "This volume may depend on the supercell."}, {"member": "silicon", "HSE06": 10.8, "DD-r²SCAN": 10.6, "r²SCAN": 10.5}]}]}